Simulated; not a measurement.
{"property": "nucleation of a metal on a surface: a small cluster, flat against heaped", "metal": "Cu", "atoms": 2, "substrate": "bare ZrN(100)", "series": ["Cu clusters on bare ZrN(100), by the number of atoms", "Clusters of 2 atoms on bare ZrN(100), by the metal", "Clusters of 2 Cu atoms, by the substrate"], "slab": "The slab was cut from the bulk crystal, with 4 atomic layers. The lowest 2 are held at the bulk's places. Its cell has 104 atoms. ", "method": "Plane-wave PAW DFT, with a dipole correction, a 3×3 k-mesh and 0.15 eV of Gaussian smearing, from which the energies are extrapolated to none. r²SCAN+rVV10 (cutoff 510 eV) chose the structures. RPBE (510 eV) and PBEsol (510 eV) relaxed those again wherever they give a value, with no wider search. All are on r²SCAN+rVV10's lattice. In the DFT code each final energy had a search for lower electronic states with collinear spins, which doesn't try every magnetic order. There is no spin–orbit, zero-point or thermal term, and no vibrations were calculated. The free atom is in each method's lowest state, which needn't be the real atom's.", "search": "The learned potentials PET-MAD-S v1.6.0 and PET-OMat-S v1.0.0 (with D3) and a third one relaxed 350 random, grown and altered starts, and any that split or came within 4.3 Å of its periodic image was dropped. r²SCAN+rVV10 at 450 eV on a 2×2 k-mesh shifted off Γ began to relax 8 of their low structures, and went on with 2, of which 1 had the full settings. A potential also chose some of the relaxations' steps, but every structure here ends on DFT's own forces (at most 0.06 eV/Å, or 0.08 in the other relaxed methods).", "definitions": "A cluster is heaped if an atom sits on top of others, or stands over 1.2 Å above one and clearly further from the slab, so an upright one counts. Any other is called flat, and can be tilted, puckered or even three-dimensional. Either may be a saddle. One under which a bond of the slab has parted counts apart, as reacted. Reactions, alloying and defects weren't searched for. But for their difference, the energies are of the lower of flat and heaped, and a positive binding is a gain.", "known_errors": "This method missed our own marks against measurements. In r²SCAN+rVV10, dimers' binding on metals had a median error of 47% (0.09 eV; always guessing the measured median gives 34%), too strong in 6 of 14, with the right sign in 10 of 11 changes over 0.1 eV. Lone atoms' binding, nearly all on metals, had a median error of 26% (0.53 eV; always guessing the measured median gives 15%), too strong in 21 of 26, with the right sign in 48 of 62 changes over 0.1 eV. Whether the flat cluster of six is the lower gave the observed wetting in 50 of 59 pairs, and wrongly said 'wets' in 9 and 'does not wet' in 0, while guessing that metals alone are wetted gets 50. No nitride, silica or passivated face was among these. A search of twice the effort from another seed, on 25 random pairs of this sort, ended over 0.1 eV lower for 8 of 129 structures and as much higher for 1 (by at most 1.2 eV, or 11% of that one's binding against free atoms). It found 6 forms that the first hadn't, and missed 3. With a denser mesh (and a metal one layer thicker) or a wider sheet, the binding per atom of 12 clusters of four against free atoms moved by at most 0.09 eV (2%). Heaped less flat moved by at most 0.11 eV (10% of its mean size), but for one case whose new search missed the lowest heap, by 2.0 eV.", "energies_eV": {"binding per atom, against lone adatoms": {"r²SCAN+rVV10": 0.37, "RPBE": 0.1, "PBEsol": 0.46}, "binding of the last atom, against a lone adatom": {"r²SCAN+rVV10": 0.74, "RPBE": 0.2, "PBEsol": 0.93}, "energy per atom over the bulk metal": {"r²SCAN+rVV10": 1.29, "RPBE": 1.14, "PBEsol": 1.26}, "binding per atom, against free atoms": {"r²SCAN+rVV10": 2.85, "RPBE": 1.9, "PBEsol": 2.82}}, "agreement_on_the_sign": {"binding per atom, against lone adatoms": "all 3 methods agree"}, "forms_not_found": {"heaped": "Of the heaped structures that r²SCAN+rVV10 followed, 1 became flat."}, "structures_in_r²SCAN+rVV10": {"surface_cell_ang": [[11.67, 0.0], [0.0, 11.67]], "flat": {"shape": "a line", "raised_atoms": 0, "distances_between_neighbours_ang": [2.31], "each_atom's_nearest_in_the_slab_ang": ["N 1.94", "N 1.94"], "heights_over_the_clean_slab's_highest_atom_but_H_ang": [1.78, 1.78], "largest_move_of_a_slab_atom_but_H_ang": 0.12, "bader_charge_e": -0.44, "atoms'_Hirshfeld_moments_muB": [0.0, 0.0], "moment_of_the_cell_muB": 0.0, "work_function_eV": 3.18, "binding_within_the_cluster_lifted_off_and_frozen_eV": 2.19, "binding_of_that_frozen_cluster_to_the_slab_eV": 3.5, "distance_to_its_periodic_image_ang": 9.8, "atoms_from_its_middle_ang": ["Cu 0.64 0.96 0.00", "Cu -0.64 -0.96 0.00"], "nearest_slab_atoms_ang": ["N 0.94 1.40 -1.86", "N -0.94 -1.41 -1.86", "Zr 1.43 -0.96 -1.85", "Zr -1.43 0.96 -1.85", "Zr 3.18 1.80 -1.89", "Zr -3.18 -1.80 -1.89", "Zr 0.44 3.63 -1.89", "Zr -0.44 -3.63 -1.89"]}}, "lone_adatom": {"binding_against_the_free_atom_eV": {"r²SCAN+rVV10": 2.48, "RPBE": 1.8, "PBEsol": 2.35}, "in_r²SCAN+rVV10": {"each_atom's_nearest_in_the_slab_ang": ["N 2.03"], "heights_over_the_clean_slab's_highest_atom_but_H_ang": [1.84], "largest_move_of_a_slab_atom_but_H_ang": 0.18, "bader_charge_e": -0.57, "atoms'_Hirshfeld_moments_muB": [0.0], "moment_of_the_cell_muB": 0.0, "work_function_eV": 3.14}}, "free_atom's_unpaired_electrons": {"r²SCAN+rVV10": 1.0, "RPBE": 1.0, "PBEsol": 1.0}, "bulk_metal_cohesive_energy_eV": {"r²SCAN+rVV10": 4.14, "RPBE": 3.04, "PBEsol": 4.08}, "clean_slab_in_r²SCAN+rVV10": {"work_function_eV": 2.29}, "run_times": ["relaxations with a learned potential, and not DFT, 5 runs (105 to 106 atoms): 1 to 9 s each on one shared H100.", "search for a cluster's structures on the learned potential PET-MAD-S v1.6.0, 2 runs (105 to 106 atoms): 196 to 457 s each on 8 vCPUs (AMD EPYC).", "search for a cluster's structures on the learned potential PET-OMat-S v1.0.0, 2 runs (105 to 106 atoms): 144 to 355 s each on 8 vCPUs (AMD EPYC).", "r²SCAN+rVV10 points of a first look at a cluster, in the DFT code, 9 runs (105 to 106 atoms): 100 to 273 s each on 8 vCPUs (AMD EPYC, Intel Xeon).", "r²SCAN+rVV10 points of a first look at a cluster (first steps chosen on PET-MAD-S v1.6.0, corrected to them), in the DFT code, 2 runs (105 to 106 atoms): 244 to 270 s each on 8 vCPUs (Intel Xeon).", "r²SCAN+rVV10 points of a first look at a cluster (first steps chosen on PET-OMat-S v1.0.0, corrected to them), in the DFT code, 5 runs (105 to 106 atoms): 110 to 269 s each on 8 vCPUs (AMD EPYC, Intel Xeon).", "r²SCAN+rVV10 points that relax a cluster (first steps chosen on PET-OMat-S v1.0.0, corrected to them), in the DFT code (106 atoms): 411 s on 8 vCPUs (Intel Xeon).", "r²SCAN+rVV10 points that relax a cluster, with the search for lower states (first steps chosen on PET-MAD-S v1.6.0, corrected to them), in the DFT code (106 atoms): 668 s on 32 vCPUs (AMD EPYC).", "RPBE points that relax a cluster, with the search for lower states (first steps chosen on PET-MAD-S v1.6.0, corrected to them), in the DFT code (106 atoms): 420 s on 32 vCPUs (Intel Xeon).", "PBEsol points that relax a cluster, with the search for lower states (first steps chosen on PET-MAD-S v1.6.0, corrected to them), in the DFT code (106 atoms): 248 s on 32 vCPUs (AMD EPYC).", "r²SCAN+rVV10 single points of a cluster lifted off its slab, with the search for lower states, in the DFT code (2 atoms): 30 s on 8 vCPUs (AMD EPYC).", "r²SCAN+rVV10 relaxation of a clean slab (104 atoms): 687 s on 16 vCPUs (AMD EPYC).", "test of whether clusters break a slab's bonds, on the learned potential PET-MAD-S v1.6.0 (108 atoms): 67 s on 4 vCPUs (Intel Xeon).", "test of whether clusters break a slab's bonds, on the learned potential PET-OMat-S v1.0.0 (108 atoms): 60 s on 4 vCPUs (Intel Xeon).", "drawing of a cluster's random starts, 14 runs (105 to 110 atoms): 2 to 3 s each on 4 vCPUs (AMD EPYC).", "r²SCAN+rVV10 points that relax a cluster, in the DFT code, 2 runs (105 atoms): 111 to 173 s each on 8 vCPUs (AMD EPYC).", "r²SCAN+rVV10 points that relax a cluster, with the search for lower states, in the DFT code, 2 runs (105 atoms): 466 to 1,080 s each on 32 vCPUs (AMD EPYC, Intel Xeon).", "RPBE relaxation of a clean slab, 2 runs (104 atoms): 42 to 784 s each on 16 vCPUs (AMD EPYC).", "RPBE points that relax a cluster, with the search for lower states, in the DFT code (105 atoms): 547 s on 32 vCPUs (AMD EPYC).", "PBEsol relaxation of a clean slab, 2 runs (104 atoms): 45 to 915 s each on 16 vCPUs (AMD EPYC).", "PBEsol points that relax a cluster, with the search for lower states, in the DFT code (105 atoms): 234 s on 32 vCPUs (AMD EPYC).", "r²SCAN+rVV10 single point of a clean slab, with the search for lower states, in the DFT code (104 atoms): 641 s on 16 vCPUs (AMD EPYC).", "r²SCAN+rVV10 states of a free atom in the DFT code (1 atoms): 30 s on 8 vCPUs (AMD EPYC).", "r²SCAN+rVV10 relaxation of a bulk metal in the DFT code (1 atoms): 10 s on 8 vCPUs (AMD EPYC).", "RPBE single point of a clean slab, with the search for lower states, in the DFT code (104 atoms): 380 s on 16 vCPUs (AMD EPYC).", "RPBE states of a free atom in the DFT code (1 atoms): 12 s on 8 vCPUs (AMD EPYC).", "RPBE relaxation of a bulk metal in the DFT code (1 atoms): 8 s on 8 vCPUs (AMD EPYC).", "PBEsol single point of a clean slab, with the search for lower states, in the DFT code (104 atoms): 379 s on 16 vCPUs (AMD EPYC).", "PBEsol states of a free atom in the DFT code (1 atoms): 11 s on 8 vCPUs (AMD EPYC).", "PBEsol relaxation of a bulk metal in the DFT code (1 atoms): 8 s on 8 vCPUs (AMD EPYC)."]}